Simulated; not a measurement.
{"material": "P-3m1 Sm₂O₂S(01-11) on I-42d AgGaTe₂(101)", "family": "junctions of semiconductors and insulators", "design": {"substrate": "AgGaTe2", "film": "Sm2O2S", "fit": 1}, "method": "One abrupt interface between two stoichiometric slabs in vacuum, at 0 K, with the film strained to the substrate. Indices are on the axes of each space group's standard setting. Each crystal was relaxed beforehand in r²SCAN+rVV10 in VASP. The learned potential PET-MAD ranked its faces and endings, and with D3 chose the arrangement, and but for magnetic metals and some other magnets set the film's thinning and inner displacements and each slab's far face, which DFT holds as they are. r²SCAN+rVV10 in our DFT code (PAW, 480 eV, dipole correction) relaxed up to 6 Å on each side of the interface, and the same atoms of each slab alone, for up to three pairs of endings. The values are those of the pair with the highest work of separation less the cost of its two cuts, which is the potential's less what the bare slabs gain in DFT. Band edges are those of the unstrained bulk crystals in HSE06, plus any spin–orbit shift from r²SCAN in VASP, lined up by the atoms' potentials in each slab's middle, and followed to the interface along any field there.", "check_against_measurements": {"summary": "The valence offsets were compared with published measurements on 103 pairs, whatever face was measured, and the conduction offsets on 40, many of them derived from measured gaps. They were 0.91 and 0.93 eV off (root mean square). Half of the valence offsets were within 0.38 eV, but 19 missed by over 1 eV, and the worst by 3.9 eV. Sorted afterwards, those with a face that is said to be made neutral by a partly filled plane, or with a warning of a field, did no better than predicting no change, and those with a gap of over 6 eV were about 1.2 eV off. The work and the dipole are unchecked. About a fifth of the library was added after this comparison: most of its magnets, ordered alloys and semimetals, every crystal of over 24 atoms, and those with Pr, Nd or a noble gas.", "properties": {"valence offset": {"bar": "missed, with a mean error in a change of 0.92 eV, against a bar of 0.35 and 1.76 for predicting no change", "least_change_taken_as_resolved": "0.95 eV"}, "conduction offset": {"bar": "missed, with a mean error in a change of 0.70 eV, against a bar of 0.35 and 1.42 for predicting no change", "least_change_taken_as_resolved": "0.95 eV"}}}, "known_limit": "Where our DFT code holds a lanthanide's 4f shell in the core, it uses pslibrary's PAW files with an added f projector. That projector was set by agreement with VASP, so a repeat in VASP isn't wholly independent. Our DFT code often warns that a k-mesh, which is shifted off Γ, lacks the crystal's symmetry. For 107 bulk crystals with that warning, the HSE06 gaps were within 0.1 eV of VASP's. Its effect on the slabs is untested.", "warnings": ["The 4f electrons of Sm are held in the core, as for a trivalent atom, by pslibrary's PAW files with an added f projector that was set by agreement with VASP.", "Nothing tests how far the two crystals would react in time, or whether this interface could be grown. Other faces, endings or oxygen contents can give very different values."], "substrate": {"formula": "AgGaTe2", "space_group": "I-42d", "lattice_lengths_A": [6.32, 6.32, 12.068], "face": "(101)", "cells_in_the_ending": 1, "outer_planes_before_relaxing": "Te, Ga at 0.6 Å, Te at 1.3 Å, Ga at 2.0 Å", "on_the_relaxed_bare_face": "each element's outermost atom lies at a depth of 0.0 Å for Te, 1.2 Å for Ga and 3.2 Å for Ag", "hse06_gap_eV": 1.06, "r2scan_rvv10_gap_without_spin_orbit_coupling_eV": 0.77, "spin_orbit_coupling_included": true, "bare_ionisation_energy_eV": 5.22, "bare_electron_affinity_eV": 4.16}, "film": {"formula": "Sm2O2S", "space_group": "P-3m1", "lattice_lengths_A": [3.892, 3.892, 6.72], "face": "(01-11)", "cells_in_the_ending": 1, "outer_planes_before_relaxing": "O, SmS at 0.8 Å, Sm at 1.0 Å, O at 1.8 Å", "on_the_relaxed_bare_face": "each element's outermost atom lies at a depth of 0.0 Å for O, 0.6 Å for Sm and 0.6 Å for S", "note": "The lattice lengths are the unstrained crystal's, and the bare levels the strained film's.", "hse06_gap_eV": 3.93, "r2scan_rvv10_gap_without_spin_orbit_coupling_eV": 3.23, "spin_orbit_coupling_included": true, "bare_ionisation_energy_eV": 5.83, "bare_electron_affinity_eV": 1.9}, "fit": "3 cells of Sm₂O₂S(01-11) on 2 of AgGaTe₂(101), with [1-213] along [11-1], in 86.1 Å² and 154 atoms; the film is strained by +2.8% and −4.6% in the plane and +0.9% along its normal", "values": {"valence_offset_eV": -1.33, "conduction_offset_eV": 1.55, "work_of_separation_J_per_m2": 0.45, "shortest_distance_across_A": 1.9, "interface_dipole_eV": -0.71, "alignment": "straddling (type I), with the lower conduction edge in AgGaTe₂ and the higher valence edge in AgGaTe₂"}, "standard_errors": {}, "definitions": {"valence_offset_eV": "The film's valence edge less the substrate's.", "conduction_offset_eV": "The film's conduction edge less the substrate's.", "work_of_separation_J_per_m2": "The energy to part the interface into two relaxed slabs, with the film still strained.", "shortest_distance_across_A": "The shortest distance between an atom of the substrate and one of the film.", "interface_dipole_eV": "How far joining raises the film's levels against the substrate's, from where a common vacuum level puts them."}, "search": ["the learned potential PET-MAD, with D3's dispersion, relaxed 32 placings of 2 pairs of endings, and has a work of separation of 0.47 J/m² for this one", "AgGaTe₂ ends, before relaxing and in one cell of its face, in Te, Ga at 0.6 Å, Te at 1.3 Å, Ga at 2.0 Å", "Sm₂O₂S ends, before relaxing and in one cell of its face, in O, SmS at 0.8 Å, Sm at 1.0 Å, O at 1.8 Å", "the potential has no spin, and was given Y in place of Sm"], "other_endings": ["in the same DFT with AgGaTe₂ ending in Ag, Te at 0.7 Å, Ag at 1.4 Å, Te at 2.2 Å, which ranks 0.07 J/m² behind: valence offset −1.43 eV, conduction offset +1.44 eV, dipole −0.71 eV and work of separation 0.38 J/m², with a bare ionisation energy of 5.11 eV for AgGaTe₂ and S–Ag nearest across (its joined cell's furthest atom, of Ag, moved 1.48 Å; less sure, for a rearranged joined cell and a rearranged bare slab)"], "bonding": "shortest distance across 1.90 Å (O–Ga, the film's atom first); contacts within 1.17 times their covalent radii and 0.7 Å of both atoms' shortest: O–Ga 1.2 per nm² at 1.90 Å, Sm–Te 4.6 per nm² at 3.18–3.91 Å", "structure": {"cell_A": [[-3.16, 6.811, 0.0], [-9.479, -6.811, 0.0], [0.0, 0.0, 53.76]], "symbols": "Ag Te Ag Te Ga Te Ga Te Ag Te Ag Te Ga Te Ga Te Ag Te Ag Te Ga Te Ga Te Ag Te Ag Te Ga Te Ga Te Ag Te Ag Te Ga Te Ga Te Ag Te Ag Te Ga Te Ga Te Ag Te Ag Te Ga Te Ga Te Ag Te Ag Te Ga Te Ga Te O Sm S Sm O O Sm S Sm O O Sm S Sm O O Sm S Sm O O Sm S Sm O O Sm S Sm O O Sm S Sm O O Sm S Sm O O Sm S Sm O O Sm S Sm O O Sm S Sm O O Sm S Sm O O Sm S Sm O O Sm S Sm O O Sm S Sm O O Sm S Sm O O Sm S Sm O O Sm S Sm O", "substrate_atoms": 64, "positions_from_the_learned_potential_A": [[-9.64, -4.25, 8.03], [-2.21, 4.02, 7.31], [-9.83, -1.41, 8.74], [-4.58, 1.2, 9.22], [-3.07, 3.36, 9.67], [-7.75, -1.42, 10.48], [-9.47, -6.11, 11.16], [-1.57, 2.71, 11.75], [-9.48, -1.98, 12.56], [-4.85, 0.09, 13.26], [-3.16, 2.15, 13.96], [-7.9, -2.54, 14.76], [-3.16, 6.29, 15.36], [-1.47, 1.55, 16.06], [-9.48, -3.19, 16.76], [-11.06, -1.17, 17.36], [-3.16, 0.95, 18.16], [-4.85, 3.02, 18.86], [-3.16, 5.09, 19.56], [-1.58, 0.4, 20.36], [-9.48, -4.4, 20.96], [-10.95, -2.33, 21.66], [-9.48, -0.26, 22.36], [-4.74, 1.76, 22.96], [-3.04, 3.81, 23.92], [-8.1, -0.87, 24.45], [-9.34, -5.66, 25.29], [-1.55, 3.17, 26.21], [-9.57, -1.5, 26.57], [-4.73, 0.56, 27.5], [-3.46, 2.78, 28.13], [-7.38, -1.86, 27.92], [-6.48, 2.56, 8.03], [-5.37, -2.79, 7.31], [-3.51, -1.41, 8.74], [-10.9, 1.2, 9.22], [-6.23, -3.45, 9.67], [-4.59, 5.39, 10.48], [-6.31, 0.7, 11.16], [-7.89, 2.71, 11.75], [-3.16, -1.98, 12.56], [-11.17, 0.09, 13.26], [-9.48, 2.15, 13.96], [-4.74, 4.28, 14.76], [-6.32, -0.52, 15.36], [-7.79, 1.55, 16.06], [-6.32, 3.62, 16.76], [-4.74, -1.17, 17.36], [-9.48, 0.95, 18.16], [-8.01, -3.79, 18.86], [-6.32, -1.72, 19.56], [-7.9, 0.4, 20.36], [-6.32, 2.41, 20.96], [-4.63, -2.33, 21.66], [-3.16, -0.26, 22.36], [-7.9, -5.05, 22.96], [-6.34, -2.92, 23.8], [-1.65, -0.84, 24.42], [-6.17, 0.96, 25.17], [-7.62, 3.25, 25.76], [-3.2, -1.32, 26.49], [-10.95, 0.5, 27.58], [-6.56, -4.1, 27.11], [-4.5, 5.13, 28.23], [-5.51, 2.49, 46.45], [-7.67, 2.12, 45.9], [-4.51, -1.83, 45.9], [-4.32, 0.91, 45.49], [-6.46, 0.55, 44.81], [-8.11, 2.5, 43.73], [-3.98, -2.39, 43.06], [-3.84, 0.39, 42.83], [-6.87, 0.91, 42.66], [-5.88, 2.82, 42.0], [-4.34, -2.08, 40.85], [-3.34, -0.11, 40.11], [-6.39, 0.36, 39.95], [-6.27, 3.11, 39.79], [-8.44, 2.8, 39.05], [-3.71, 0.2, 37.81], [-5.88, -0.11, 37.07], [-5.76, 2.64, 36.91], [-5.65, -3.69, 36.75], [-4.65, -1.73, 36.01], [-6.26, 0.19, 34.86], [-5.27, 2.1, 34.16], [-8.26, 2.61, 34.03], [-5.02, -1.41, 33.81], [-4.05, 0.51, 33.1], [-5.58, 2.49, 31.95], [-7.82, 2.08, 31.41], [-7.68, -4.26, 31.05], [-4.48, 0.79, 30.91], [-6.63, 0.5, 30.52], [-2.35, 4.76, 46.45], [-4.51, 4.39, 45.9], [-1.35, 0.44, 45.9], [-10.64, -3.63, 45.49], [-3.3, 2.82, 44.81], [-4.95, 4.77, 43.73], [-0.82, -0.12, 43.06], [-10.16, -4.15, 42.83], [-3.71, 3.18, 42.66], [-2.72, 5.09, 42.0], [-1.18, 0.19, 40.85], [-9.66, -4.66, 40.11], [-3.23, 2.63, 39.95], [-3.11, 5.38, 39.79], [-5.28, 5.07, 39.05], [-10.03, -4.34, 37.81], [-2.72, 2.16, 37.07], [-2.6, 4.91, 36.91], [-2.49, -1.42, 36.75], [-1.49, 0.54, 36.01], [-3.13, 2.45, 34.86], [-2.15, 4.36, 34.18], [-5.17, 4.89, 34.0], [-1.87, 0.85, 33.81], [-10.36, -4.02, 33.16], [-2.6, 4.63, 31.97], [-4.71, 4.41, 31.28], [-4.52, -2.0, 31.0], [-10.69, -3.68, 30.99], [-3.32, 2.69, 30.03], [-8.67, 0.22, 46.45], [-10.83, -0.15, 45.9], [-7.67, -4.1, 45.9], [-7.48, -1.36, 45.49], [-9.62, -1.72, 44.81], [-11.27, 0.23, 43.73], [-7.14, -4.66, 43.06], [-7.0, -1.88, 42.83], [-10.03, -1.36, 42.66], [-9.04, 0.55, 42.0], [-7.5, -4.35, 40.85], [-6.5, -2.38, 40.11], [-9.55, -1.91, 39.95], [-9.43, 0.84, 39.79], [-11.6, 0.53, 39.05], [-6.87, -2.07, 37.81], [-9.04, -2.38, 37.07], [-8.92, 0.37, 36.91], [-8.81, -5.96, 36.75], [-7.81, -4.0, 36.01], [-9.45, -2.09, 34.87], [-8.45, -0.18, 34.21], [-11.48, 0.32, 34.01], [-8.19, -3.69, 33.82], [-7.2, -1.78, 33.18], [-8.88, 0.19, 32.06], [-11.01, -0.2, 31.33], [-1.35, 0.35, 31.09], [-7.65, -1.41, 31.0], [-9.8, -1.79, 30.48]], "relaxed_positions_A": [[-9.64, -4.25, 8.03], [-2.21, 4.02, 7.31], [-9.83, -1.41, 8.74], [-4.58, 1.2, 9.22], [-3.07, 3.36, 9.67], [-7.75, -1.42, 10.48], [-9.47, -6.11, 11.16], [-1.57, 2.71, 11.75], [-9.48, -1.98, 12.56], [-4.85, 0.09, 13.26], [-3.16, 2.15, 13.96], [-7.9, -2.54, 14.76], [-3.16, 6.29, 15.36], [-1.47, 1.55, 16.06], [-9.48, -3.19, 16.76], [-11.06, -1.17, 17.36], [-3.16, 0.95, 18.16], [-4.85, 3.02, 18.86], [-3.16, 5.09, 19.56], [-1.58, 0.4, 20.36], [-9.48, -4.4, 20.96], [-10.95, -2.33, 21.66], [-9.48, -0.26, 22.36], [-4.74, 1.76, 22.96], [-3.02, 3.81, 23.93], [-8.1, -0.93, 24.43], [-9.34, -5.68, 25.27], [-1.55, 3.15, 26.23], [-9.55, -1.53, 26.56], [-4.75, 0.59, 27.46], [-3.48, 2.8, 28.11], [-7.35, -1.87, 27.9], [-6.48, 2.56, 8.03], [-5.37, -2.79, 7.31], [-3.51, -1.41, 8.74], [-10.9, 1.2, 9.22], [-6.23, -3.45, 9.67], [-4.59, 5.39, 10.48], [-6.31, 0.7, 11.16], [-7.89, 2.71, 11.75], [-3.16, -1.98, 12.56], [-11.17, 0.09, 13.26], [-9.48, 2.15, 13.96], [-4.74, 4.28, 14.76], [-6.32, -0.52, 15.36], [-7.79, 1.55, 16.06], [-6.32, 3.62, 16.76], [-4.74, -1.17, 17.36], [-9.48, 0.95, 18.16], [-8.01, -3.79, 18.86], [-6.32, -1.72, 19.56], [-7.9, 0.4, 20.36], [-6.32, 2.41, 20.96], [-4.63, -2.33, 21.66], [-3.16, -0.26, 22.36], [-7.9, -5.05, 22.96], [-6.27, -2.96, 23.82], [-1.66, -0.85, 24.4], [-6.18, 0.9, 25.12], [-7.58, 3.23, 25.78], [-3.23, -1.29, 26.46], [-10.94, 0.5, 27.53], [-6.53, -4.12, 27.1], [-4.54, 5.13, 28.2], [-5.49, 2.43, 46.73], [-7.65, 2.06, 46.17], [-4.48, -1.89, 46.18], [-4.29, 0.85, 45.77], [-6.43, 0.49, 45.09], [-8.09, 2.43, 44.01], [-3.95, -2.45, 43.34], [-3.82, 0.33, 43.1], [-6.84, 0.85, 42.94], [-5.85, 2.76, 42.27], [-4.31, -2.14, 41.13], [-3.32, -0.18, 40.39], [-6.36, 0.3, 40.23], [-6.25, 3.05, 40.06], [-8.41, 2.74, 39.32], [-3.68, 0.14, 38.09], [-5.85, -0.17, 37.35], [-5.74, 2.58, 37.18], [-5.62, -3.76, 37.02], [-4.63, -1.8, 36.28], [-6.25, 0.13, 35.08], [-5.3, 2.07, 34.33], [-8.28, 2.57, 34.19], [-4.97, -1.45, 33.98], [-4.03, 0.49, 33.22], [-5.62, 2.46, 32.06], [-7.89, 2.08, 31.44], [-7.69, -4.26, 31.09], [-4.46, 0.79, 30.95], [-6.66, 0.53, 30.47], [-2.33, 4.7, 46.73], [-4.49, 4.33, 46.17], [-1.32, 0.38, 46.18], [-10.61, -3.69, 45.77], [-3.27, 2.76, 45.09], [-4.93, 4.7, 44.01], [-0.79, -0.18, 43.34], [-10.13, -4.21, 43.1], [-3.68, 3.12, 42.94], [-2.69, 5.03, 42.27], [-1.15, 0.13, 41.13], [-9.64, -4.72, 40.39], [-3.2, 2.57, 40.23], [-3.09, 5.32, 40.06], [-5.25, 5.01, 39.32], [-10.0, -4.4, 38.09], [-2.69, 2.1, 37.35], [-2.58, 4.85, 37.18], [-2.46, -1.49, 37.02], [-1.47, 0.47, 36.28], [-3.11, 2.38, 35.07], [-2.17, 4.33, 34.34], [-5.16, 4.85, 34.16], [-1.82, 0.81, 33.98], [-10.33, -4.03, 33.25], [-2.61, 4.59, 32.06], [-4.75, 4.39, 31.3], [-4.55, -1.99, 31.05], [-10.66, -3.7, 31.01], [-3.35, 2.72, 30.0], [-8.65, 0.16, 46.73], [-10.81, -0.21, 46.17], [-7.64, -4.16, 46.18], [-7.45, -1.42, 45.77], [-9.59, -1.78, 45.09], [-11.25, 0.16, 44.01], [-7.11, -4.72, 43.34], [-6.98, -1.94, 43.1], [-10.0, -1.42, 42.94], [-9.01, 0.49, 42.27], [-7.47, -4.41, 41.13], [-6.48, -2.45, 40.39], [-9.52, -1.97, 40.23], [-9.41, 0.78, 40.06], [-11.57, 0.47, 39.32], [-6.84, -2.13, 38.09], [-9.01, -2.44, 37.35], [-8.9, 0.31, 37.18], [-8.78, -6.03, 37.02], [-7.79, -4.07, 36.28], [-9.44, -2.16, 35.09], [-8.47, -0.21, 34.38], [-11.48, 0.29, 34.17], [-8.13, -3.74, 33.99], [-7.18, -1.79, 33.29], [-8.91, 0.15, 32.17], [-11.06, -0.2, 31.38], [-1.39, 0.33, 31.15], [-7.62, -1.42, 31.04], [-9.81, -1.75, 30.42]], "largest_force_eV_per_A": 0.079}, "run_times": ["structure search with the learned potential PET-MAD and D3 (154 atoms): 241 s on 16 vCPUs (AMD EPYC).", "r²SCAN+rVV10 potentials and edges of a bulk crystal in our DFT code, 2 runs (5 to 8 atoms): 7 to 8 s each on 16 vCPUs (AMD EPYC).", "HSE06 band edges of a bulk crystal in our DFT code (8 atoms): 13 s on 16 vCPUs (AMD EPYC).", "HSE06 band edges of a bulk crystal in our DFT code (5 atoms): 22 s on 16 vCPUs (AMD EPYC).", "r²SCAN+rVV10 relaxation of a slab in our DFT code, 5 runs (64 to 154 atoms): 60 to 1,590 s each on 16 vCPUs (AMD EPYC, Intel Xeon).", "r²SCAN+rVV10 single point of a slab in our DFT code, 5 runs (64 to 154 atoms): 48 to 462 s each on 16 vCPUs (AMD EPYC)."]}